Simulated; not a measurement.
{"series": "Adsorption of trimethylsilyl compounds, Me3SiX, on bare Cu₂O(111)", "what_changes": "the group X", "about": "These values are gathered from the members' own records, and the series may have further members that aren't given here. A pair of members is compared in the methods that have both. The methods disagree on it if two put it in opposite orders, each by more than any stated margin, and it's otherwise too close to tell if one is within that margin. Signs are counted likewise. A percentage is null where the mean size is within the margin. Agreement between methods doesn't show that they're right.", "quantities": [{"quantity": "adsorption energy, in eV", "methods_and_checks": ["Plane-wave PAW DFT, with one adsorbate in a periodic slab's cell. A learned potential proposed the poses, r²SCAN+rVV10 relaxed the best, and the other functionals took its lowest structure, which they relaxed again on metals and left as it was elsewhere, so another form may be lower in them. Each value is for the lowest structure found in which the adsorbate stays whole, counted from the clean slab and the free adsorbate, and is negative for binding. A member that reacted in every start, or in effect in its lowest structure, is missing. Reactions weren't searched for and no barrier was calculated, so a member with no remark on a lower product may be only metastable too. Members can also differ in their cell, as each one's coverage shows, and unlike surfaces in their slab's thickness and in how fully they're ended."], "members": [{"member": "SiHMe3", "note": "0.8 per nm²; H bonded to the surface's Cu at 1.56 Å; counted from another form of the clean slab, 0.12 eV below its first in r²SCAN+rVV10; the search also met a lower product of a reaction, at -2.35 eV in r²SCAN+rVV10; its class is unchecked against measurements", "r²SCAN+rVV10": -1.16, "rev-vdW-DF2": -0.98, "RPBE-D3": -1.27, "HSE06-D3": -1.35, "ωB97M-V": -1.21}, {"member": "SiMe4", "note": "0.8 per nm²; C bonded to the surface's Cu at 2.19 Å; counted from another form of the clean slab, 0.11 eV below its first in r²SCAN+rVV10; its class is unchecked against measurements", "r²SCAN+rVV10": -0.81, "rev-vdW-DF2": -0.61, "RPBE-D3": -0.91, "HSE06-D3": -1.01, "ωB97M-V": -0.89}, {"member": "SiMe3Cl", "note": "0.8 per nm²; Cl bonded to the surface's Cu at 2.21 Å; counted from another form of the clean slab, 0.11 eV below its first in r²SCAN+rVV10; the search also met a lower product of a reaction, at -2.09 eV in r²SCAN+rVV10; its class is unchecked against measurements", "r²SCAN+rVV10": -1.04, "rev-vdW-DF2": -0.88, "RPBE-D3": -1.02, "HSE06-D3": -1.26, "ωB97M-V": -1.17}, {"member": "SiMe3(OMe)", "note": "0.8 per nm²; O bonded to the surface's Cu at 1.95 Å; counted from another form of the clean slab, 0.11 eV below its first in r²SCAN+rVV10; its class is unchecked against measurements", "r²SCAN+rVV10": -1.24, "rev-vdW-DF2": -1.01, "RPBE-D3": -1.27, "HSE06-D3": -1.38, "ωB97M-V": -1.38}, {"member": "SiMe3(OEt)", "note": "0.8 per nm²; O bonded to the surface's Cu at 1.96 Å; counted from another form of the clean slab, 0.11 eV below its first in r²SCAN+rVV10; its class is unchecked against measurements", "r²SCAN+rVV10": -1.31, "rev-vdW-DF2": -1.05, "RPBE-D3": -1.36, "HSE06-D3": -1.43, "ωB97M-V": -1.41}, {"member": "SiMe3(NMe2)", "note": "0.8 per nm²; N bonded to the surface's Cu at 1.97 Å; counted from a metastable form of the clean slab; its class is unchecked against measurements", "r²SCAN+rVV10": -1.8, "rev-vdW-DF2": -1.58, "RPBE-D3": -1.94, "HSE06-D3": -1.92, "ωB97M-V": -1.92}, {"member": "SiMe3(NEt2)", "note": "0.8 per nm²; N bonded to the surface's Cu at 2.01 Å; counted from a metastable form of the clean slab; its class is unchecked against measurements", "r²SCAN+rVV10": -1.6, "rev-vdW-DF2": -1.33, "RPBE-D3": -1.8, "HSE06-D3": -1.69, "ωB97M-V": -1.64}, {"member": "SiMe3(NC4H8)", "note": "0.8 per nm²; N bonded to the surface's Cu at 1.99 Å; counted from another form of the clean slab, 0.12 eV below its first in r²SCAN+rVV10; its class is unchecked against measurements", "r²SCAN+rVV10": -1.65, "rev-vdW-DF2": -1.34, "RPBE-D3": -1.75, "HSE06-D3": -1.74, "ωB97M-V": -1.63}], "agreement": {"margin": 0.05, "all methods": {"on_each_member's_sign": {"agree": 8, "disagree": 0}, "on_each_pair's_order": {"agree": 24, "disagree": 0, "too_close_to_tell": 4}}, "rev-vdW-DF2 against r²SCAN+rVV10": {"on_each_member's_sign": {"agree": 8, "disagree": 0}, "on_each_pair's_order": {"agree": 25, "disagree": 0, "too_close_to_tell": 3}, "mean_difference": 0.229, "mean_absolute_difference_as_percent_of_the_mean_size": 17.2, "mean_absolute_difference_in_changes_between_members_as_percent_of_their_mean_size": 14.9}, "RPBE-D3 against r²SCAN+rVV10": {"on_each_member's_sign": {"agree": 8, "disagree": 0}, "on_each_pair's_order": {"agree": 26, "disagree": 0, "too_close_to_tell": 2}, "mean_difference": -0.0888, "mean_absolute_difference_as_percent_of_the_mean_size": 7.1, "mean_absolute_difference_in_changes_between_members_as_percent_of_their_mean_size": 20.0}, "HSE06-D3 against r²SCAN+rVV10": {"on_each_member's_sign": {"agree": 8, "disagree": 0}, "on_each_pair's_order": {"agree": 25, "disagree": 0, "too_close_to_tell": 3}, "mean_difference": -0.146, "mean_absolute_difference_as_percent_of_the_mean_size": 11.0, "mean_absolute_difference_in_changes_between_members_as_percent_of_their_mean_size": 14.9}, "ωB97M-V against r²SCAN+rVV10": {"on_each_member's_sign": {"agree": 8, "disagree": 0}, "on_each_pair's_order": {"agree": 25, "disagree": 0, "too_close_to_tell": 3}, "mean_difference": -0.08, "mean_absolute_difference_as_percent_of_the_mean_size": 6.4, "mean_absolute_difference_in_changes_between_members_as_percent_of_their_mean_size": 15.8}}}]}